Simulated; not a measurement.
{"capacitor": "A film of wurtzite Al₀.₆₇Sc₀.₃₃N (0001), 8 cation planes thick, at the polar bulk's lattice, between Mo(110) electrodes, polarised upwards, with one N vacancy in the layer of cation plane 5", "model": "It's a periodic stack at 0 K, which starts as one domain with abrupt, coherent interfaces, though the search may move their outermost anions. One slab of the electrode joins the film's top to the next image's bottom, which shorts the capacitor. The cell's area is 82.9 Å², each plane has 9 of the film's cations, and the electrodes are strained onto it. The alloy is one ordered arrangement, with the same composition in every layer, and its rarer cations in zigzag chains of neighbours across the film, so its gap can differ from a random alloy's. Unless a change is named, the film starts stoichiometric, in whole bilayers. Polarisation is counted from the flat, layered form's, so it points to the metal-polar face.", "method": "Plane-wave PAW DFT in VASP 6.6.1 at 520 eV, with 3 irreducible k-points, Gaussian smearing of 0.15 eV and no spin. For each face the learned potential PET-MAD proposed structures, from a basin-hopping search of the registry and the outermost atoms' places, at one orientation of the electrode. Where it found several low ones, they were ranked by three DFT steps each, in a film of 6 cation planes whose middle was held as in the bulk. The whole stack's atoms and its third cell vector were then relaxed in r²SCAN+rVV10, with PET-MAD proposing the steps. Every other method is a single point on that structure. In that relaxed stack PET-MAD tried 9 anions to take. After three DFT steps its best starts had 0.00 eV and 0.00 eV (from the unrelaxed site) over the one that was relaxed in r²SCAN+rVV10, as a neutral cell. The defect repeats every 83 Å² (1.2×10¹⁴ cm⁻²), with its nearest image 5.6 Å away. A defect can trade electrons with the electrodes, and a charged one is then a sheet of charge, which can cost more than a dilute one would. The N goes to N₂ at 0 K, with no zero-point energy or correction of the molecule's binding. Where atoms took each other's sites, the defect is given where it ended. The emptied site is carried with the cation planes beside it. The bands' shifts are those of the electrostatic potential at the cations. A barrier is the distance from the Fermi level to the film's band edge, extrapolated to its outermost cations along the straight line of the electrostatic potential at its middle's atoms, whose slope is the field. In a polar (001) fluorite that line is fitted with a tail from each face, which falls to 31% a plane, so its field is the one that the middle would have without the faces' distortions. r²SCAN+rVV10's edges are those of a crystal that repeats the film's middle, on a Γ-centred mesh and without spin–orbit coupling. A layer's offset is null where it lacks a fifth or more of the bulk's anions.", "known_errors": "These energies have no measured values to be checked against. Faces of nearly the same energy can have very different barriers, and the search can miss a lower one. Between HfO₂, Hf₀.₅Zr₀.₅O₂ and ZrO₂ on one electrode, beyond the usual shift between those films, 30% of the barriers differed by over 0.25 eV (14% of their mean), and the worst by 2.5 eV, which can reverse the change on switching. So such a difference may come from the face that was found, and not from the film or electrode.", "numerical_checks": "The relaxation took 5 DFT points, and left a largest force of 0.022 eV/Å. A single point with spin ended with no moment over 0.05 µB.", "the_film's_bulk": {"lattice": "stress-free", "atoms_in_its_cell": 12, "that_cell's_r²SCAN+rVV10_edges_A": [5.636, 5.657, 4.96], "angles_deg": [90.0, 90.0, 119.9], "gaps_eV": {"r²SCAN+rVV10": 3.28, "PBEsol": 2.8, "LDA": 2.75, "RPBE": 2.94, "TASK": 3.93, "HSE06": 4.2}, "the_polar_phase's_r²SCAN+rVV10_polarisation_across_the_film_uC_per_cm2": 106.3, "its_PBEsol_optical_permittivity": 5.7}, "the_electrodes": {"crystal": "bcc Mo", "face": "Mo(110)", "r²SCAN+rVV10_bulk_a_b_c_A": [3.14, 3.14, 3.14], "principal_strains_to_fit_the_film_percent": [3.6, -4.3], "atomic_planes": 5, "atoms_in_its_first_plane": {"Mo": 12}}, "energy_to_make_it_eV": {"r²SCAN+rVV10": 4.77, "PBEsol": 4.29, "LDA": 4.75, "RPBE": 3.68, "the_methods_agree_in_sign": "yes", "PBEsol_on_a_finer_k-mesh": 4.29}, "without_the_defect": {"outcome": "It stays polar, with 103% of the bulk's polarisation across its middle.", "r²SCAN+rVV10_barriers_at_the_bottom_and_top_eV": {"for_electrons": [1.06, 1.43], "for_holes": [2.29, 1.92]}, "r²SCAN+rVV10_upward_field_MV_per_cm": 2.1}, "r²SCAN+rVV10_surroundings": {"the_emptied_site": {"height_above_the_bottom_cation_plane_A": 9.53, "its_nearest_atoms_before_A": "Al 1.91; Al 1.91; Sc 2.11; Sc 2.14; Sc 2.87", "and_after_A": "Al 1.92; Al 1.92; Sc 2.08; Sc 2.43; Sc 2.96"}, "electrons_that_the_electrode's_own_atoms_gain_at_the_bottom_and_top_by_Bader": [0.2, 0.05], "cation_planes_from_the_bottom": {"height_A": [0.0, 2.46, 4.94, 7.4, 9.93, 12.44, 14.94, 17.47], "cations'_offset_above_their_layer's_anions_A": [0.51, 0.48, 0.48, 0.48, 0.52, 0.55, 0.55, 0.58], "that_offset_in_the_bulk_A": [0.5, 0.5, 0.5, 0.5, 0.5, 0.5, 0.5, 0.5], "states_at_the_Fermi_level_per_eV_and_cation": [0.045, 0.0064, 0.00097, 0.00029, 0.00036, 0.0014, 0.012, 0.058], "cations'_mean_Bader_charge_e": [2.18, 2.23, 2.23, 2.22, 2.07, 2.22, 2.22, 2.01], "that_offset_without_the_defect_A": [0.54, 0.51, 0.52, 0.52, 0.52, 0.52, 0.52, 0.55], "the_defect's_shift_of_the_bands_against_the_Fermi_level_eV": [-0.04, -0.18, -0.3, -0.39, -0.57, -0.33, -0.19, -0.06]}}, "r²SCAN+rVV10_structure": {"formula": "Sc24N71Al48Mo60", "cell_A": [[5.636, 0.0, 0.0], [-2.818, 14.715, 0.0], [-2.037, -0.354, 31.446]], "only_these_atoms_are_printed": "those within 4.5 Å of the defect", "the_emptied_site_x_y_z_A": [-0.85, 14.68, 9.53], "atoms_x_y_z_A": "N 0.07 12.88 6.85; N 2.85 1.76 6.86; N 2.63 14.69 7.03; Sc -0.92 14.67 7.11; Al 1.84 13.01 7.44; Al 4.63 1.64 7.45; Al -0.99 11.46 7.46; Al 1.80 3.18 7.47; N 1.75 12.94 9.33; N 4.55 1.71 9.34; N -1.08 11.61 9.34; N 1.72 3.04 9.36; Sc 2.73 14.69 9.84; Al -0.01 13.00 9.96; Al 2.78 11.47 9.96; Al -0.06 3.18 9.97; Al 2.79 1.64 9.97; N 0.04 12.94 11.83; N 2.86 11.58 11.83; N 0.02 3.07 11.84; N 2.84 1.70 11.84; N 2.66 14.69 11.94; Al -1.00 11.47 12.44; Al 1.83 13.03 12.45; Al 1.80 3.17 12.46; Al 4.64 1.62 12.47; Sc -0.94 14.68 12.49"}, "run_times": ["r²SCAN+rVV10 relaxation of the film's bulk crystal in VASP (12 atoms): 1,844 s on 32 vCPUs (AMD EPYC).", "r²SCAN+rVV10, PBEsol, LDA, RPBE, TASK band edges of the film's bulk crystal in VASP (12 atoms): 82 s on 32 vCPUs (Intel Xeon).", "HSE06 band edges of the film's bulk crystal in VASP (12 atoms): 927 s on 32 vCPUs (AMD EPYC).", "r²SCAN+rVV10 Berry phases and PBEsol optical permittivity of the film's bulk crystal in VASP (12 atoms): 672 s on 32 vCPUs (AMD EPYC).", "r²SCAN+rVV10 relaxation of an electrode's bulk crystal in VASP (2 atoms): 164 s on 16 vCPUs (AMD EPYC).", "r²SCAN+rVV10 relaxation and single points of a molecule in VASP (2 atoms): 178 s on 16 vCPUs (AMD EPYC).", "search for an interface's structure with the learned potential PET-MAD, 2 runs (132 atoms): 606 to 781 s each on 32 vCPUs (AMD EPYC).", "first relaxation of a capacitor with the learned potential PET-MAD, 8 runs (168 to 204 atoms): 15 to 27 s each on 8 vCPUs (AMD EPYC).", "r²SCAN+rVV10 relaxation of a capacitor in VASP, with steps from PET-MAD, 12 runs (168 to 204 atoms): 2,495 to 5,121 s each on 32 vCPUs (AMD EPYC, Intel Xeon).", "search for a defect's site with the learned potential PET-MAD (204 atoms): 81 s on 32 vCPUs (AMD EPYC).", "r²SCAN+rVV10 single point of a capacitor in VASP, with Bader charges by critic2, 2 runs (203 to 204 atoms): 1,691 to 1,883 s each on 32 vCPUs (AMD EPYC).", "PBEsol, LDA, RPBE single points of a capacitor in VASP, 2 runs (203 to 204 atoms): 1,541 to 2,003 s each on 32 vCPUs (AMD EPYC, Intel Xeon).", "PBEsol single point of a capacitor in VASP, 2 runs (203 to 204 atoms): 1,101 to 1,601 s each on 32 vCPUs (AMD EPYC, Intel Xeon).", "r²SCAN+rVV10 single point of a capacitor with spin in VASP, 2 runs (203 to 204 atoms): 2,960 to 3,398 s each on 32 vCPUs (Intel Xeon).", "TASK single point of a capacitor in VASP (204 atoms): 3,376 s on 32 vCPUs (AMD EPYC).", "r²SCAN+rVV10 band edges and Berry phase of a crystal that repeats the film's middle in VASP (12 atoms): 150 s on 32 vCPUs (AMD EPYC)."]}